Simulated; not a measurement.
{"formula": "Y2FeIr3", "space_group": "R-3m", "property": "altermagnetism and spin splitting", "method": {"name": "r²SCAN", "program": "dft", "known_error": "Its classing of a given order agreed with a second analysis for all 137 antiferromagnets in our tests, so it is as sure as the calculated order and structure."}, "notes": ["The values leave out spin–orbit coupling.", "The remaining notes are on the crystal's structure and ground state.", "r²SCAN can give a metal moments that are too large, or that the real one lacks, and can choose the wrong order."], "caution": "The crystal's structure or ground state is in some doubt; see the notes after the results.", "structure": {"cell": {"a": 5.479, "c": 12.118}, "sites": [["Y", "6c", 0, 0, 0.3732], ["Fe", "3a", 0, 0, 0], ["Ir", "9d", 0.5, 0, 0.5]], "relaxed_in": "r²SCAN", "starting_structure": "a guess, made by putting other elements into another crystal's structure, and relaxing or resizing it with learned potentials"}, "values": {"is_altermagnet": false, "largest_spin_moment_within_a_sphere_μB": 2.93}, "ground_state": {"method": "r²SCAN", "program": "dft", "energy_above_hull_meV_per_atom": 0, "magnetic_order": "antiferromagnetic"}, "notes_on_the_results": {"notes": ["In the calculated order, spins are opposed in 1/3 of the Fe–Fe pairs at 5.13 Å and in 2/3 at 5.48 Å. The real crystal's pattern can be another.", "It isn't an altermagnet, since a translation takes one spin's atoms to the other's, which makes the two spins' bands the same at every k-point. None of the orders that were searched is one.", "The remaining notes are on the crystal's structure and ground state.", "Learned potentials relaxed some other structures of this formula and put them higher, and DFT didn't calculate them, so one may still be lower."]}}